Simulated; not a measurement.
{"property": "segregation of a dopant, solute or vacancy to a planar fault", "host": "TiSi2", "host_structure": "C54", "fault": "stacking fault on (0 0 1), with a shift of 1/4[1 1 0]", "guest": "Zr on a site of Ti", "series": ["Guests on sites of Ti at the stacking fault on (0 0 1), with a shift of 1/4[1 1 0] in C54 TiSi2"], "definition": "A segregation energy is that of the cell with the guest at a site, less that with it at the reference, 11.8 Å from the fault's middle. A negative one means that the fault binds the guest.", "method": "r²SCAN, with plane waves and PAW, in a fixed periodic cell of 108 sites, in which the faults lie 26 Å apart and the guest 8.2 Å from its images. The learned potential PET-MAD, which knows no charge, relaxed 15 starts, with the guest or its neighbours pushed off each site. r²SCAN relaxed every atom, from each ideal site, keeping each start's symmetry. The plane waves faded out smoothly about a cutoff of 360 eV, with Gaussian smearing of 0.2 eV, and energies are taken to zero width. It was relaxed on 3×3×1 k-points, and its energy is on 9×9×2. The DFT code's search for lower electronic states ran on each final structure, on the coarser mesh, and included magnetic ones. PBEsol and RPBE repeated the main sites as single points on r²SCAN's structures, at 330 and 330 eV. The structures were scaled by 0.996 for PBEsol and 1.011 for RPBE, which brings the pure host to that functional's own volume. There is no spin–orbit coupling, and no vibration or temperature. Neighbours are listed out to 3.07 Å, or to 1.22 times the nearest one's distance if that is more.", "known_errors": "These segregation energies haven't been checked against measurements. Wider or longer cells, or denser k-meshes, moved the energies of ten substitutional solutes in nonmagnetic elemental metals by 0.005 eV (5%) on average, and at most by 0.02. Larger cells weren't tried in compounds. A search with three times the starts and no symmetry changed one of 13 cases drawn at random, none of them an interstitial, by over 0.01 eV. That was Ni in TiN, by 0.06, which can leave its site in several directions. A metal's expansion is an estimate, corrected by the finer mesh's stress and a guessed stiffness, and can differ by 0.05 Å from its relaxed structure's.", "segregation_energy_on_the_site_nearest_the_fault's_middle_eV": {"r2SCAN": -0.05, "PBEsol": -0.044, "RPBE": -0.043}, "agreement": "The methods agree on the sign. They span 0.007, or 15% of their mean size.", "lowest_site_near_the_fault": {"height_ang": 3.2, "segregation_energy_eV": {"r2SCAN": -0.071, "PBEsol": -0.065, "RPBE": -0.063}}, "sites": [{"height_ang": 1.09, "segregation_energy_eV": {"r2SCAN": -0.05, "PBEsol": -0.044, "RPBE": -0.043}, "r2SCAN": {"without_the_guest": {"neighbours_ang": "2 Si at 2.551, 2 Si at 2.574, 2 Si at 2.710, 2 Si at 2.740, 2 Si at 2.804", "bader_charge_e": 1.25}, "neighbours_ang": "2 Si at 2.631, 2 Si at 2.651, 2 Si at 2.765, 2 Si at 2.788, 2 Si at 2.849, 2 Ti at 3.190", "move_off_the_site_ang": 0.01, "bader_charge_e": 1.3, "segregation_on_the_coarser_mesh_eV": -0.054}}, {"height_ang": 3.2, "segregation_energy_eV": {"r2SCAN": -0.071, "PBEsol": -0.065, "RPBE": -0.063}, "r2SCAN": {"without_the_guest": {"neighbours_ang": "2 Si at 2.562, 2 Si at 2.569, 2 Si at 2.720, 2 Si at 2.759, 2 Si at 2.775", "bader_charge_e": 1.25}, "neighbours_ang": "2 Si at 2.639, 2 Si at 2.646, 2 Si at 2.774, 2 Si at 2.804, 2 Si at 2.825, 2 Ti at 3.186, 1 Ti at 3.218", "move_off_the_site_ang": 0.01, "bader_charge_e": 1.3, "segregation_on_the_coarser_mesh_eV": -0.078}}, {"height_ang": 5.37, "segregation_energy_eV": {"r2SCAN": 0.013}, "r2SCAN": {"without_the_guest": {"neighbours_ang": "2 Si at 2.537, 2 Si at 2.558, 2 Si at 2.727, 2 Si at 2.740, 2 Si at 2.786", "bader_charge_e": 1.25}, "neighbours_ang": "2 Si at 2.617, 2 Si at 2.635, 2 Si at 2.777, 2 Si at 2.786, 2 Si at 2.833, 1 Ti at 3.186", "move_off_the_site_ang": 0.01, "bader_charge_e": 1.29, "segregation_on_the_coarser_mesh_eV": 0.012}}, {"height_ang": 9.62, "segregation_energy_eV": {"r2SCAN": 0.005}, "r2SCAN": {"without_the_guest": {"neighbours_ang": "4 Si at 2.545, 4 Si at 2.739, 2 Si at 2.775", "bader_charge_e": 1.25}, "neighbours_ang": "4 Si at 2.622, 4 Si at 2.786, 2 Si at 2.822, 1 Ti at 3.191, 2 Ti at 3.197", "move_off_the_site_ang": 0.0, "bader_charge_e": 1.29, "segregation_on_the_coarser_mesh_eV": 0.004}}, {"height_ang": 11.75, "role": "the reference", "stands_at_eV": 0.0, "r2SCAN": {"without_the_guest": {"neighbours_ang": "4 Si at 2.546, 4 Si at 2.738, 2 Si at 2.777", "bader_charge_e": 1.25}, "neighbours_ang": "4 Si at 2.623, 4 Si at 2.786, 2 Si at 2.824, 1 Ti at 3.190, 2 Ti at 3.197", "move_off_the_site_ang": 0.0, "bader_charge_e": 1.29}}], "relaxation_volume_at_the_reference_from_the_cell's_pressure_r2SCAN_ang3": 8.1, "clean_fault_r2SCAN": {"energy_mJ_per_m2": 186, "expansion_along_the_normal_ang": 0.08, "volume_for_each_site_ang3": 14.01}, "perfect_crystal_r2SCAN": {"space_group": "Fddd (70)", "unstrained_cell_to_which_the_indices_refer": {"a_ang": 8.228, "b_ang": 4.778, "c_ang": 8.523, "alpha": 90.0, "beta": 90.0, "gamma": 90.0}, "bulk_modulus_at_fixed_shape_and_sites_GPa": 151}, "structures_r2SCAN": {"about": "The atoms are those nearest the guest, in Å from it, with z along the fault's normal.", "cell_ang": [[7.115, 4.132, 0.0], [-7.157, 4.132, 0.0], [-1.179, -2.066, 25.653]], "at_a_height_of_1.09_ang": ["Zr 0.000 0.000 0.000", "Si 1.269 -0.705 2.193", "Si -1.270 0.709 2.193", "Si -1.192 -0.771 -2.238", "Si 1.199 0.761 -2.240", "Si 2.409 -1.358 -0.025", "Si -2.410 1.355 -0.022", "Si 2.439 1.348 -0.016", "Si -2.439 -1.352 -0.019", "Si -0.039 2.847 -0.020", "Si 0.038 -2.850 -0.017", "Ti 1.176 2.061 2.131", "Ti -1.179 -2.063 2.131", "Ti -1.195 2.052 -2.206", "Ti 1.201 -2.066 -2.205", "Si -3.542 -0.692 2.136", "Si 3.542 0.696 2.137", "Si 1.200 3.397 -2.177", "Si 1.173 -3.441 2.143", "Si -3.598 0.730 -2.182", "Si 3.606 -0.741 -2.179", "Si -1.145 -0.675 4.290", "Si 1.149 0.676 4.290", "Si 0.020 1.361 -4.348", "Si -0.014 -1.379 -4.346", "Ti 3.577 -2.067 2.143"], "at_the_reference": ["Zr 0.000 0.000 0.000", "Si -0.027 -1.434 2.197", "Si 1.258 -0.686 -2.197", "Si -1.256 0.690 -2.196", "Si 0.029 1.434 2.197", "Si 0.045 -2.785 0.000", "Si -2.396 1.418 0.006", "Si 2.399 -1.416 0.006", "Si -0.043 2.787 0.000", "Si -2.441 -1.416 0.003", "Si 2.443 1.418 0.003", "Ti -1.172 -2.060 -2.136", "Ti 1.178 2.066 -2.136", "Ti -2.372 0.003 2.144", "Ti 2.376 -0.001 2.144", "Si -2.340 -2.746 2.139", "Si -3.545 -0.671 -2.138", "Si 3.548 0.675 -2.137", "Si -1.186 3.464 -2.140", "Si 2.421 -2.747 2.141", "Si -1.157 -0.677 -4.281", "Si 1.160 0.684 -4.281", "Si 1.165 0.670 4.288", "Si -1.164 -0.673 4.288", "Ti -3.576 2.069 -2.148", "Ti 0.023 -4.131 2.155"]}, "run_times": ["r²SCAN relaxation of the perfect crystal, in the DFT code (6 atoms): 77 s on 8 vCPUs (AMD EPYC).", "a search of a boundary's structures on the learned potential PET-MAD (36 atoms): 45 s on 16 vCPUs (AMD EPYC).", "r²SCAN relaxation of a fault, with single points of it and of the perfect crystal, in the DFT code (36 atoms): 435 s on 16 vCPUs (AMD EPYC).", "a search of a guest's sites and forms on the learned potential PET-MAD (108 atoms): 30 s on 16 vCPUs (AMD EPYC).", "r²SCAN runs of the wide cell without a guest, in the DFT code, 2 runs (108 atoms): 117 to 273 s each on 16 vCPUs (AMD EPYC).", "r²SCAN relaxation and single point of a guest at one site, in the DFT code, 5 runs (108 atoms): 400 to 1,301 s each on 16 vCPUs (AMD EPYC, Intel Xeon, Intel Xeon Platinum 8259CL).", "PBEsol search for the perfect crystal's volume, in the DFT code (6 atoms): 32 s on 8 vCPUs (AMD EPYC).", "PBEsol single points on r²SCAN's structures, in the DFT code, 3 runs (108 atoms): 213 to 537 s each on 16 vCPUs (AMD EPYC, Intel Xeon, Intel Xeon 6975P-C).", "RPBE search for the perfect crystal's volume, in the DFT code (6 atoms): 28 s on 8 vCPUs (AMD EPYC).", "RPBE single points on r²SCAN's structures, in the DFT code, 3 runs (108 atoms): 243 to 318 s each on 16 vCPUs (AMD EPYC, Intel Xeon)."]}